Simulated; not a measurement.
{"series": "The size of Y on a site of In in crystals with a gap, at the charge 0", "what_changes": "the host", "about": "These values are gathered from the members' own records, and the series may have further members that aren't given here. A pair of members is compared in the methods that have both. The methods disagree on it if two put it in opposite orders, each by more than any stated margin, and it's otherwise too close to tell if one is within that margin. Signs are counted likewise. A percentage is null where the mean size is within the margin. Agreement between methods doesn't show that they're right.", "quantities": [{"quantity": "the relaxation volume, in Å³", "methods_and_checks": ["Plane-wave PAW DFT, from supercells' stresses, with each method on its own lattice. Against measurements, and as a share of their mean size, HSE06 missed the volumes of 12 dopants in Si, Ge, GaAs and diamond by 20% on average, the pressure shifts of 16 levels in Si, Ge, GaAs and InP by 19%, and the traceless dipoles of 6 defects in Si and diamond by 26%, with every clear sign right. Most of those levels' shifts are largely the band's own. No other host was checked, and so no oxide or nitride."], "members": [{"member": "bixbyite In2O3", "HSE06": 4.6, "DD-r²SCAN": 4.9, "r²SCAN": 4.6, "HSEsol": 4.5}, {"member": "zinc-blende InP", "HSE06": 11.2, "DD-r²SCAN": 11.4, "r²SCAN": 11.2}], "agreement": {"margin": 0.7, "all methods": {"on_each_member's_sign": {"agree": 2, "disagree": 0}, "on_each_pair's_order": {"agree": 1, "disagree": 0}}, "DD-r²SCAN against HSE06": {"on_each_member's_sign": {"agree": 2, "disagree": 0}, "on_each_pair's_order": {"agree": 1, "disagree": 0}, "mean_difference": 0.25, "mean_absolute_difference_as_percent_of_the_mean_size": 3.2, "mean_absolute_difference_in_changes_between_members_as_percent_of_their_mean_size": 1.5}, "r²SCAN against HSE06": {"on_each_member's_sign": {"agree": 2, "disagree": 0}, "on_each_pair's_order": {"agree": 1, "disagree": 0}, "mean_difference": 0.0, "mean_absolute_difference_as_percent_of_the_mean_size": 0.0, "mean_absolute_difference_in_changes_between_members_as_percent_of_their_mean_size": 0.0}}}]}